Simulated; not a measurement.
{"formula": "NaPbP3O9", "space_group": "P-1", "property": "Bader charges", "method": {"name": "r²SCAN, with Bader's analysis of the density", "program": "our DFT code", "known_error": "In our tests on over 100 crystals, our DFT code's and VASP's mean charges of an element differed by 0.01 e in the median, and by about 0.3 e at most, in perchlorates, where our DFT code's match a calculation with all the electrons."}, "notes": ["Sites are numbered by element in the order of the structure's list, and are given only where an element's atoms differ by 0.05 e or more.", "A Bader charge is not an oxidation state: in a salt it's usually smaller, and in an alloy it also counts how the atoms share the space.", "Our own script averages the atoms' charges, and gives any maximum of the density on a bond between two like atoms of a non-metal or metalloid to those atoms.", "The values leave out spin–orbit coupling.", "The remaining notes are on the crystal's structure and ground state.", "The gap in r²SCAN is typically 20 to 30% too narrow, by our tests.", "With spin–orbit coupling a gap in r²SCAN is usually too narrow, so it needn't be nearer the real one than the gap without."], "caution": "The crystal's structure or ground state is in some doubt; see the notes after the results.", "structure": {"cell": {"a": 6.812, "b": 7.197, "c": 7.795, "alpha": 84.21, "beta": 80.18, "gamma": 84.03}, "sites": [["Na", "2i", 0.0356, 0.1247, 0.1542], ["Pb", "2i", 0.485, 0.7649, 0.853], ["P", "2i", 0.1023, 0.6136, 0.2228], ["P", "2i", 0.2963, 0.8296, 0.4439], ["P", "2i", 0.3303, 0.2856, 0.7713], ["O", "2i", 0.132, 0.3579, 0.6963], ["O", "2i", 0.1465, 0.7592, 0.0733], ["O", "2i", 0.1553, 0.4118, 0.1977], ["O", "2i", 0.1942, 0.6594, 0.3884], ["O", "2i", 0.2445, 0.8313, 0.6373], ["O", "2i", 0.2606, 0.0031, 0.3289], ["O", "2i", 0.3024, 0.1129, 0.8947], ["O", "2i", 0.4176, 0.4373, 0.8439], ["O", "2i", 0.4678, 0.24, 0.5896]], "relaxed_in": "r²SCAN", "starting_structure": "a guess, made by putting other elements into another crystal's structure, and relaxing or resizing it with learned potentials"}, "values": {"mean_charges_e": {"Na": 0.9, "Pb": 1.59, "P": 3.87, "O": -1.57}, "charges_of_unlike_sites_e": {"O1": -1.6, "O2": -1.56, "O3": -1.54, "O4": -1.6, "O5": -1.54, "O6": -1.55, "O7": -1.55, "O8": -1.54, "O9": -1.6}, "mean_basin_volumes_Å3": {"Na": 8.4, "Pb": 20.8, "P": 2.9, "O": 16.5}}, "ground_state": {"method": "r²SCAN", "program": "our DFT code", "energy_above_hull_meV_per_atom": 0, "magnetic_order": "none"}, "notes_on_the_results": {"notes": ["The remaining notes are on the crystal's structure and ground state.", "Learned potentials relaxed some other structures of this formula and put them higher, and DFT didn't calculate them, so one may still be lower."]}, "run_times": {"this_property": ["Our DFT code, r²SCAN single point with Bader charges (28 atoms, 120 k-points): 22 s on 16 vCPUs (AMD EPYC)."]}}